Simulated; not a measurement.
{"material": "I4/mcm TlSe(110) on P-4m2 Ga₂AsP(001) [zincblende (100)]", "family": "junctions of semiconductors and insulators", "design": {"substrate": "Ga2AsP", "film": "TlSe", "fit": 1}, "method": "One abrupt interface between two stoichiometric slabs in vacuum, at 0 K, with the film strained to the substrate. Indices are on the axes of each space group's standard setting. Each crystal was relaxed beforehand in r²SCAN+rVV10 in VASP. The learned potential PET-MAD ranked its faces and endings, and with D3 chose the arrangement, and but for magnetic metals and some other magnets set the film's thinning and inner displacements and each slab's far face, which DFT holds as they are. r²SCAN+rVV10 in our DFT code (PAW, 480 eV, dipole correction) relaxed up to 6 Å on each side of the interface, and the same atoms of each slab alone, for up to three pairs of endings. The values are those of the pair with the highest work of separation less the cost of its two cuts, which is the potential's less what the bare slabs gain in DFT. Band edges are those of the unstrained bulk crystals in HSE06, plus any spin–orbit shift from r²SCAN in VASP, lined up by the atoms' potentials in each slab's middle, and followed to the interface along any field there.", "check_against_measurements": {"summary": "The valence offsets were compared with published measurements on 103 pairs, whatever face was measured, and the conduction offsets on 40, many of them derived from measured gaps. They were 0.91 and 0.93 eV off (root mean square). Half of the valence offsets were within 0.38 eV, but 19 missed by over 1 eV, and the worst by 3.9 eV. Sorted afterwards, those with a face that is said to be made neutral by a partly filled plane, or with a warning of a field, did no better than predicting no change, and those with a gap of over 6 eV were about 1.2 eV off. The work and the dipole are unchecked. About a fifth of the library was added after this comparison: most of its magnets, ordered alloys and semimetals, every crystal of over 24 atoms, and those with Pr, Nd or a noble gas.", "properties": {"valence offset": {"bar": "missed, with a mean error in a change of 0.92 eV, against a bar of 0.35 and 1.76 for predicting no change", "least_change_taken_as_resolved": "0.95 eV"}, "conduction offset": {"bar": "missed, with a mean error in a change of 0.70 eV, against a bar of 0.35 and 1.42 for predicting no change", "least_change_taken_as_resolved": "0.95 eV"}}}, "warnings": ["Spin–orbit coupling may close or invert TlSe's gap, which these edges don't allow for, so they may be out by a few tenths of an eV.", "Under this face, Ga₂AsP's ordered cell has planes with unlike shares of As and P, where a random alloy's are alike. So its bare levels and the values belong to this ordering and ending, and needn't be the alloy's.", "Ga₂AsP is a small ordered cell, which stands for a crystal whose mixed atoms are usually disordered. Its gap and band edges may differ from a random one's by a few tenths of an eV.", "Nothing tests how far the two crystals would react in time, or whether this interface could be grown. Other faces, endings or oxygen contents can give very different values."], "caution": "Some of these results are doubtful; see the notes after them.", "substrate": {"formula": "Ga2AsP", "space_group": "P-4m2", "lattice_lengths_A": [3.912, 3.912, 5.561], "face": "(001)", "cells_in_the_ending": 2, "outer_planes_before_relaxing": "Ga, P₂ at 1.3 Å, Ga₂ at 2.7 Å", "on_the_relaxed_bare_face": "each element's outermost atom lies at a depth of 0.0 Å for Ga, 0.2 Å for P and 3.1 Å for As", "hse06_gap_eV": 1.76, "r2scan_rvv10_gap_without_spin_orbit_coupling_eV": 1.45, "spin_orbit_coupling_included": true, "bare_ionisation_energy_eV": 5.08, "bare_electron_affinity_eV": 3.32}, "film": {"formula": "TlSe", "space_group": "I4/mcm", "lattice_lengths_A": [8.043, 8.043, 7.039], "face": "(110)", "cells_in_the_ending": 1, "outer_planes_before_relaxing": "Tl, Se at 0.8 Å, Tl₂Se₂ at 2.8 Å (the cut goes through a plane of Tl₂, and leaves it partly filled, with Tl)", "on_the_relaxed_bare_face": "each element's outermost atom lies at a depth of 0.0 Å for Tl and 0.5 Å for Se", "note": "The lattice lengths are the unstrained crystal's, and the bare levels the strained film's.", "hse06_gap_eV": 0.52, "r2scan_rvv10_gap_without_spin_orbit_coupling_eV": 0.17, "spin_orbit_coupling_included": true, "bare_ionisation_energy_eV": 4.46, "bare_electron_affinity_eV": 3.94}, "fit": "3 cells of TlSe(110) on 8 of Ga₂AsP(001), with [1-10] along [110], in 122.4 Å² and 224 atoms; the film is strained by +4.8% and −2.7% in the plane and −0.6% along its normal", "values": {"valence_offset_eV": -0.41, "conduction_offset_eV": -1.65, "work_of_separation_J_per_m2": 0.46, "shortest_distance_across_A": 2.43, "interface_dipole_eV": -1.02, "alignment": "staggered (type II), with the lower conduction edge in TlSe and the higher valence edge in Ga₂AsP"}, "standard_errors": {"work_of_separation_J_per_m2": 0.02, "valence_offset_eV": 0.2, "conduction_offset_eV": 0.2, "interface_dipole_eV": 0.21}, "definitions": {"valence_offset_eV": "The film's valence edge less the substrate's.", "conduction_offset_eV": "The film's conduction edge less the substrate's.", "work_of_separation_J_per_m2": "The energy to part the interface into two relaxed slabs, with the film still strained.", "shortest_distance_across_A": "The shortest distance between an atom of the substrate and one of the film.", "interface_dipole_eV": "How far joining raises the film's levels against the substrate's, from where a common vacuum level puts them.", "standard_errors": "Rough allowances for tied endings, a field in a slab, charge in r²SCAN's bands or a semimetal's gap on the k-mesh. They aren't statistical, and leave out the method's own error."}, "search": ["the learned potential PET-MAD, with D3's dispersion, relaxed 32 placings of 2 pairs of endings, and has a work of separation of 0.47 J/m² for this one", "Ga₂AsP(001) is made neutral by a partly filled outer plane, and ends, before relaxing and in 2 cells of its face, in Ga, P₂ at 1.3 Å, Ga₂ at 2.7 Å", "TlSe ends, before relaxing and in one cell of its face, in Tl, Se at 0.8 Å, Tl₂Se₂ at 2.8 Å (the cut goes through a plane of Tl₂, and leaves it partly filled, with Tl)", "Ga₂AsP's indices are on its ordered cell's axes, and its (001) is the (100) face of its parent zincblende"], "other_endings": ["in the same DFT with Ga₂AsP ending in Ga, As₂ at 1.4 Å, Ga₂ at 2.9 Å, which ranks 0.04 J/m² behind: valence offset −0.44 eV, conduction offset −1.67 eV, dipole −0.91 eV and work of separation 0.43 J/m², with a bare ionisation energy of 4.94 eV for Ga₂AsP and Se–Ga nearest across (its joined cell's furthest atom, of Tl, moved 3.13 Å; less sure, for charge in r²SCAN's own bands and a rearranged joined cell)", "another pair of endings ties with the first, in this ranking or in the potential's alone, so its values could have come first"], "bonding": "shortest distance across 2.43 Å (Se–Ga, the film's atom first); contacts within 1.17 times their covalent radii and 0.7 Å of both atoms' shortest: Se–Ga 2.5 per nm² at 2.43–2.45 Å, Tl–P 2.5 per nm² at 2.80–2.88 Å, Tl–Ga 1.6 per nm² at 2.88–3.08 Å", "structure": {"cell_A": [[-7.824, -7.824, 0.0], [3.912, -11.737, 0.0], [0.0, 0.0, 57.6]], "symbols": "Ga As As Ga Ga P P Ga Ga As As Ga Ga P P Ga Ga As As Ga Ga P P Ga Ga As As Ga Ga P P Ga Ga As As Ga Ga P P Ga Ga As As Ga Ga P P Ga Ga As As Ga Ga P P Ga Ga As As Ga Ga P P Ga Ga As As Ga Ga P P Ga Ga As As Ga Ga P P Ga Ga As As Ga Ga P P Ga Ga As As Ga Ga P P Ga Ga As As Ga Ga P P Ga Ga As As Ga Ga P P Ga Ga As As Ga Ga P P Ga Ga As As Ga Ga P P Ga Tl Se Tl Tl Se Se Se Tl Tl Se Tl Tl Se Se Se Tl Tl Se Tl Tl Se Se Se Tl Tl Se Tl Tl Se Se Se Tl Tl Se Tl Tl Se Se Se Tl Tl Se Tl Tl Se Se Se Tl Tl Se Tl Tl Se Se Se Tl Tl Se Tl Tl Se Se Se Tl Tl Se Tl Tl Se Se Se Tl Tl Se Tl Tl Se Se Se Tl Tl Se Tl Tl Se Se Se Tl Tl Se Tl Tl Se Se Se Tl", "substrate_atoms": 128, "positions_from_the_learned_potential_A": [[-5.87, -7.82, 6.69], [-4.23, -11.73, 6.81], [-3.59, -7.82, 6.81], [-3.91, -5.86, 8.34], [-3.91, -9.78, 8.34], [-1.96, -9.79, 9.71], [-1.95, -5.86, 9.71], [-1.96, -7.82, 11.04], [-5.87, -7.82, 11.04], [-3.91, -11.74, 12.48], [-3.91, -7.82, 12.48], [-3.91, -5.87, 13.92], [-3.91, -9.78, 13.92], [-1.96, -9.78, 15.26], [-1.96, -5.87, 15.26], [-1.96, -7.82, 16.6], [-5.87, -7.82, 16.6], [-3.91, -11.74, 18.04], [-3.91, -7.82, 18.04], [-3.91, -5.87, 19.48], [-3.91, -9.78, 19.48], [-1.96, -9.78, 20.82], [-1.96, -5.87, 20.82], [-1.96, -7.83, 22.16], [-5.89, -7.83, 22.16], [-3.91, -11.8, 23.65], [-3.92, -7.88, 23.58], [-3.95, -5.89, 24.97], [-3.96, -9.83, 25.07], [-1.92, -9.98, 26.38], [-1.94, -5.66, 26.32], [-1.9, -7.81, 26.6], [-1.96, -3.91, 6.69], [-0.32, -7.82, 6.81], [0.32, -3.91, 6.81], [0.0, -1.95, 8.34], [-0.0, -5.86, 8.34], [1.96, -5.87, 9.71], [-5.87, -9.77, 9.71], [-5.87, -11.74, 11.04], [-1.96, -3.91, 11.04], [0.0, -7.82, 12.48], [0.0, -3.91, 12.48], [0.0, -1.96, 13.92], [-0.0, -5.87, 13.92], [1.96, -5.87, 15.26], [-5.87, -9.78, 15.26], [-5.87, -11.74, 16.6], [-1.96, -3.91, 16.6], [0.0, -7.82, 18.04], [0.0, -3.91, 18.04], [0.0, -1.96, 19.48], [-0.0, -5.87, 19.48], [1.96, -5.87, 20.82], [-5.87, -9.78, 20.82], [-5.86, -11.74, 22.19], [-1.95, -3.91, 22.18], [0.01, -7.83, 23.56], [0.0, -3.88, 23.6], [-0.01, -1.93, 25.07], [0.11, -5.86, 24.99], [1.91, -6.13, 26.48], [-5.9, -9.75, 26.47], [-5.9, -11.87, 27.36], [-1.96, -11.73, 6.69], [-0.32, -15.65, 6.81], [0.32, -11.73, 6.81], [0.0, -9.78, 8.34], [-0.0, -13.69, 8.34], [-1.96, -1.96, 9.71], [1.96, -9.77, 9.71], [1.96, -11.74, 11.04], [-1.96, -11.74, 11.04], [-3.91, -3.91, 12.48], [-0.0, -11.74, 12.48], [0.0, -9.78, 13.92], [0.0, -13.69, 13.92], [-1.96, -1.96, 15.26], [1.96, -9.78, 15.26], [1.96, -11.74, 16.6], [-1.96, -11.74, 16.6], [-3.91, -3.91, 18.04], [-0.0, -11.74, 18.04], [0.0, -9.78, 19.48], [0.0, -13.69, 19.48], [-1.96, -1.96, 20.82], [1.96, -9.78, 20.82], [1.96, -11.74, 22.18], [-1.97, -11.74, 22.19], [0.01, -15.62, 23.61], [-0.0, -11.77, 23.6], [0.11, -9.8, 25.01], [0.01, -13.68, 25.12], [-1.94, -1.95, 26.48], [1.99, -9.48, 26.39], [1.94, -11.54, 27.33], [1.96, -7.82, 6.69], [3.59, -11.73, 6.81], [-3.59, -15.64, 6.81], [-3.91, -13.69, 8.34], [-3.91, -17.6, 8.34], [-5.87, -5.87, 9.71], [-1.95, -13.69, 9.71], [-1.96, -15.65, 11.04], [1.96, -7.82, 11.04], [0.0, 0.0, 12.48], [-3.91, -15.65, 12.48], [-3.91, -13.69, 13.92], [-3.91, -17.61, 13.92], [-1.96, -17.61, 15.26], [-1.96, -13.69, 15.26], [-1.96, -15.65, 16.6], [1.96, -7.82, 16.6], [0.0, 0.0, 18.04], [-3.91, -15.65, 18.04], [-3.91, -13.69, 19.48], [-3.91, -17.61, 19.48], [-1.96, -17.61, 20.82], [-1.96, -13.69, 20.82], [-1.95, -15.64, 22.17], [1.97, -7.82, 22.16], [3.91, -11.74, 23.59], [-3.9, -15.62, 23.57], [-3.94, -13.76, 25.15], [-3.96, -17.57, 24.99], [-5.91, -6.02, 26.31], [-1.95, -13.68, 26.5], [-1.55, -15.77, 27.3], [-4.63, -8.62, 50.91], [-1.38, -7.95, 50.42], [-0.22, -9.36, 48.45], [-3.84, -13.06, 48.44], [1.25, -5.52, 48.39], [-4.0, -10.39, 48.38], [-1.38, -7.96, 46.42], [-2.02, -11.22, 45.53], [-4.63, -8.62, 45.56], [-5.29, -11.87, 44.73], [-4.01, -13.19, 42.72], [-0.05, -9.24, 42.72], [-2.75, -9.39, 42.72], [-0.0, -6.53, 42.72], [-5.29, -11.87, 40.72], [-4.63, -8.61, 39.88], [-2.02, -11.23, 39.91], [-1.38, -7.96, 39.07], [-0.1, -9.28, 37.07], [-3.96, -13.16, 37.07], [1.16, -5.47, 37.07], [-3.92, -10.44, 37.07], [-1.38, -7.96, 35.07], [-2.11, -11.1, 34.21], [-4.79, -8.53, 34.4], [-5.27, -11.92, 33.46], [-4.11, -13.52, 31.63], [0.13, -9.33, 31.16], [-2.59, -9.5, 31.35], [0.19, -6.64, 31.15], [-4.99, -11.74, 29.58], [-1.98, -11.77, 28.82], [0.59, -13.83, 50.91], [-0.08, -1.43, 50.42], [-6.74, -10.66, 48.45], [-2.54, -6.54, 48.44], [-5.27, -6.82, 48.39], [-2.69, -3.87, 48.38], [-0.08, -1.44, 46.42], [-0.72, -4.7, 45.53], [0.58, -13.83, 45.56], [-3.99, -5.35, 44.73], [-2.71, -6.67, 42.72], [-6.57, -10.55, 42.72], [-1.45, -2.87, 42.72], [-6.52, -7.83, 42.72], [-3.98, -5.35, 40.72], [0.59, -13.83, 39.88], [-0.72, -4.71, 39.91], [-0.08, -1.44, 39.07], [-6.62, -10.58, 37.07], [-2.65, -6.64, 37.07], [-5.36, -6.78, 37.07], [-2.61, -3.92, 37.07], [-0.07, -1.44, 35.07], [-0.77, -4.51, 34.39], [0.43, -13.73, 34.32], [-3.97, -5.34, 33.22], [-2.29, -6.98, 32.06], [-6.44, -10.52, 31.49], [-1.28, -3.0, 31.55], [-6.38, -7.83, 31.26], [-3.91, -4.63, 29.02], [-1.0, -3.85, 28.55], [1.89, -7.31, 50.91], [-2.69, -14.47, 50.42], [-1.52, -15.88, 48.45], [2.68, -11.76, 48.44], [-0.06, -12.04, 48.39], [2.52, -9.08, 48.38], [-2.68, -14.48, 46.42], [-3.32, -17.74, 45.53], [1.89, -7.31, 45.56], [1.23, -10.57, 44.73], [2.51, -11.89, 42.72], [-1.35, -15.76, 42.72], [-4.05, -15.91, 42.72], [-1.31, -13.05, 42.72], [1.23, -10.57, 40.72], [1.89, -7.31, 39.88], [-3.33, -17.75, 39.91], [-2.68, -14.48, 39.07], [-1.4, -15.8, 37.07], [2.56, -11.85, 37.07], [-0.14, -11.99, 37.07], [2.6, -9.14, 37.07], [-2.68, -14.48, 35.07], [-3.39, -17.55, 34.17], [1.71, -7.26, 34.32], [1.29, -10.55, 33.32], [2.68, -12.05, 31.62], [-1.31, -15.68, 31.22], [-3.97, -16.12, 31.12], [-1.43, -13.06, 31.7], [1.0, -11.42, 29.56], [-7.04, -7.77, 28.22]], "relaxed_positions_A": [[-5.87, -7.82, 6.69], [-4.23, -11.73, 6.81], [-3.59, -7.82, 6.81], [-3.91, -5.86, 8.34], [-3.91, -9.78, 8.34], [-1.96, -9.79, 9.71], [-1.95, -5.86, 9.71], [-1.96, -7.82, 11.04], [-5.87, -7.82, 11.04], [-3.91, -11.74, 12.48], [-3.91, -7.82, 12.48], [-3.91, -5.87, 13.92], [-3.91, -9.78, 13.92], [-1.96, -9.78, 15.26], [-1.96, -5.87, 15.26], [-1.96, -7.82, 16.6], [-5.87, -7.82, 16.6], [-3.91, -11.74, 18.04], [-3.91, -7.82, 18.04], [-3.91, -5.87, 19.48], [-3.91, -9.78, 19.48], [-1.96, -9.78, 20.82], [-1.96, -5.87, 20.82], [-1.96, -7.83, 22.16], [-5.9, -7.83, 22.16], [-3.91, -11.8, 23.65], [-3.93, -7.87, 23.58], [-3.94, -5.9, 24.98], [-3.95, -9.82, 25.05], [-1.92, -9.97, 26.38], [-1.95, -5.67, 26.34], [-1.92, -7.82, 26.74], [-1.96, -3.91, 6.69], [-0.32, -7.82, 6.81], [0.32, -3.91, 6.81], [0.0, -1.95, 8.34], [-0.0, -5.86, 8.34], [1.96, -5.87, 9.71], [-5.87, -9.77, 9.71], [-5.87, -11.74, 11.04], [-1.96, -3.91, 11.04], [0.0, -7.82, 12.48], [0.0, -3.91, 12.48], [0.0, -1.96, 13.92], [0.0, -5.87, 13.92], [1.96, -5.87, 15.26], [-5.87, -9.78, 15.26], [-5.87, -11.74, 16.6], [-1.96, -3.91, 16.6], [0.0, -7.82, 18.04], [0.0, -3.91, 18.04], [0.0, -1.96, 19.48], [0.0, -5.87, 19.48], [1.96, -5.87, 20.82], [-5.87, -9.78, 20.82], [-5.86, -11.74, 22.18], [-1.95, -3.91, 22.17], [0.0, -7.83, 23.57], [-0.0, -3.89, 23.61], [-0.02, -1.94, 25.07], [0.1, -5.87, 25.01], [1.9, -6.16, 26.52], [-5.88, -9.74, 26.46], [-5.93, -11.87, 27.33], [-1.96, -11.73, 6.69], [-0.32, -15.65, 6.81], [0.32, -11.73, 6.81], [0.0, -9.78, 8.34], [-0.0, -13.69, 8.34], [-1.96, -1.96, 9.71], [1.96, -9.77, 9.71], [1.96, -11.74, 11.04], [-1.96, -11.74, 11.04], [-3.91, -3.91, 12.48], [0.0, -11.74, 12.48], [0.0, -9.78, 13.92], [0.0, -13.69, 13.92], [-1.96, -1.96, 15.26], [1.96, -9.78, 15.26], [1.96, -11.74, 16.6], [-1.96, -11.74, 16.6], [-3.91, -3.91, 18.04], [0.0, -11.74, 18.04], [0.0, -9.78, 19.48], [0.0, -13.69, 19.48], [-1.96, -1.96, 20.82], [1.96, -9.78, 20.82], [1.95, -11.75, 22.17], [-1.97, -11.74, 22.18], [0.0, -15.62, 23.62], [-0.01, -11.76, 23.61], [0.11, -9.79, 25.02], [-0.01, -13.68, 25.13], [-1.96, -1.96, 26.48], [1.98, -9.47, 26.42], [1.98, -11.54, 27.31], [1.96, -7.82, 6.69], [3.59, -11.73, 6.81], [-3.59, -15.64, 6.81], [-3.91, -13.69, 8.34], [-3.91, -17.6, 8.34], [-5.87, -5.87, 9.71], [-1.95, -13.69, 9.71], [-1.96, -15.65, 11.04], [1.96, -7.82, 11.04], [0.0, 0.0, 12.48], [-3.91, -15.65, 12.48], [-3.91, -13.69, 13.92], [-3.91, -17.61, 13.92], [-1.96, -17.61, 15.26], [-1.96, -13.69, 15.26], [-1.96, -15.65, 16.6], [1.96, -7.82, 16.6], [0.0, 0.0, 18.04], [-3.91, -15.65, 18.04], [-3.91, -13.69, 19.48], [-3.91, -17.61, 19.48], [-1.96, -17.61, 20.82], [-1.96, -13.69, 20.82], [-1.95, -15.64, 22.17], [1.97, -7.82, 22.16], [3.9, -11.73, 23.6], [-3.9, -15.61, 23.59], [-3.96, -13.75, 25.17], [-3.97, -17.57, 25.0], [-5.91, -6.02, 26.32], [-1.96, -13.66, 26.54], [-1.54, -15.77, 27.31], [-4.63, -8.59, 50.85], [-1.38, -7.92, 50.36], [-0.21, -9.33, 48.39], [-3.84, -13.03, 48.38], [1.25, -5.49, 48.33], [-3.99, -10.36, 48.32], [-1.38, -7.93, 46.37], [-2.02, -11.19, 45.47], [-4.63, -8.59, 45.51], [-5.29, -11.84, 44.67], [-4.01, -13.16, 42.67], [-0.04, -9.21, 42.66], [-2.75, -9.36, 42.66], [0.0, -6.5, 42.66], [-5.28, -11.84, 40.66], [-4.62, -8.58, 39.82], [-2.02, -11.2, 39.85], [-1.38, -7.93, 39.02], [-0.09, -9.25, 37.01], [-3.95, -13.13, 37.01], [1.17, -5.44, 37.01], [-3.91, -10.41, 37.01], [-1.37, -7.93, 35.01], [-2.13, -11.07, 34.11], [-4.78, -8.49, 34.29], [-5.26, -11.93, 33.45], [-4.1, -13.47, 31.53], [0.17, -9.31, 31.12], [-2.59, -9.44, 31.2], [0.21, -6.6, 31.13], [-4.95, -11.67, 29.56], [-1.96, -11.73, 28.77], [0.59, -13.8, 50.85], [-0.07, -1.4, 50.36], [-6.73, -10.63, 48.39], [-2.53, -6.51, 48.38], [-5.27, -6.79, 48.33], [-2.69, -3.84, 48.32], [-0.07, -1.41, 46.37], [-0.71, -4.67, 45.47], [0.59, -13.8, 45.51], [-3.98, -5.32, 44.67], [-2.7, -6.64, 42.67], [-6.56, -10.52, 42.66], [-1.44, -2.84, 42.66], [-6.52, -7.8, 42.66], [-3.98, -5.32, 40.66], [0.59, -13.8, 39.82], [-0.72, -4.68, 39.85], [-0.07, -1.41, 39.02], [-6.61, -10.55, 37.01], [-2.65, -6.6, 37.01], [-5.35, -6.75, 37.01], [-2.61, -3.89, 37.01], [-0.07, -1.41, 35.01], [-0.76, -4.51, 34.28], [0.45, -13.7, 34.21], [-3.93, -5.34, 33.23], [-2.32, -6.91, 31.88], [-6.46, -10.54, 31.49], [-1.3, -2.97, 31.5], [-6.36, -7.84, 31.26], [-3.87, -4.69, 29.03], [-0.98, -3.83, 28.44], [1.89, -7.28, 50.85], [-2.68, -14.44, 50.36], [-1.52, -15.85, 48.39], [2.68, -11.73, 48.38], [-0.05, -12.01, 48.33], [2.53, -9.05, 48.32], [-2.68, -14.45, 46.37], [-3.32, -17.71, 45.47], [1.89, -7.28, 45.51], [1.23, -10.54, 44.67], [2.51, -11.86, 42.67], [-1.35, -15.73, 42.66], [-4.05, -15.88, 42.66], [-1.3, -13.02, 42.66], [1.24, -10.54, 40.66], [1.9, -7.28, 39.82], [-3.32, -17.72, 39.85], [-2.68, -14.45, 39.02], [-1.4, -15.77, 37.01], [2.57, -11.82, 37.01], [-0.14, -11.96, 37.01], [2.61, -9.11, 37.01], [-2.68, -14.45, 35.01], [-3.39, -17.52, 34.07], [1.72, -7.25, 34.21], [1.31, -10.54, 33.33], [2.71, -12.01, 31.58], [-1.28, -15.71, 31.19], [-3.98, -16.1, 31.17], [-1.42, -13.07, 31.66], [0.98, -11.46, 29.55], [-7.02, -7.81, 28.17]], "largest_force_eV_per_A": 0.026}, "notes_on_the_results": {"warnings": ["Ga₂AsP's bare levels, and so the dipole, are those of its partly filled plane, and may be far from a real surface's. So may the line-up, where the crystals hardly bond.", "TlSe's bare levels, and so the dipole, are those of its partly filled plane, and may be far from a real surface's. So may the line-up, where the crystals hardly bond.", "In r²SCAN's narrower gaps the two crystals' bands overlap, so charge that passes between them may make the offsets too small.", "The joined cell has rearranged, moving an atom of Tl in TlSe by 1.9 Å, and another search could end elsewhere.", "The crystals have begun to react or mix, and the values include that. These atoms have lost at least half of their shortest bonds to their own crystal, and are bonded to the other: 1 Tl of TlSe (from Se to P)."]}, "run_times": ["structure search with the learned potential PET-MAD and D3 (224 atoms): 809 s on 16 vCPUs (AMD EPYC).", "r²SCAN+rVV10 potentials and edges of a bulk crystal in our DFT code, 2 runs (4 to 8 atoms): 7 to 18 s each on 16 vCPUs (Intel Xeon).", "HSE06 band edges of a bulk crystal in our DFT code, 2 runs (4 to 8 atoms): 6 to 10 s each on 16 vCPUs (AMD EPYC).", "r²SCAN+rVV10 relaxation of a slab in our DFT code, 5 runs (96 to 224 atoms): 235 to 3,149 s each on 16 vCPUs (Intel Xeon).", "r²SCAN+rVV10 single point of a slab in our DFT code, 5 runs (96 to 224 atoms): 70 to 484 s each on 16 vCPUs (Intel Xeon)."]}